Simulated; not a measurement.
{"reaction": "WCl2F3 + HF → WClF4 + HCl", "what": "Protolysis in the gas: the F of HF takes the place of Cl on W, and that leaves with its H.", "about": "One reaction of two uncharged molecules in the gas. The first is a precursor for atomic layer or chemical vapour deposition, a fragment of one or the product of its earlier exchanges, and the other a co-reactant, etchant, by-product or radical that it may meet. Such reactions run where doses overlap, and are only analogues of those on a surface. The reaction was listed by rule, so the same pair may react faster in another way, and its molecules may never have been made. Each is taken as a monomer, though some, such as BH3 and many of Al's, dimerise. Formulas show which atoms are joined, and no multiple bonds.", "method": {"program": "PySCF 2.15.1, in Gaussian basis sets with density fitting. Elements beyond Kr have scalar-relativistic core potentials, and lighter ones no relativity.", "search": "The learned potential OrbMol-v2 searched each molecule's shapes, conformers and spins. It sought the path from random guesses with the bonds half made, and by drawing the free molecules together, and followed each saddle down on both sides. Isomers of one complex are taken to interconvert freely.", "structures": "The lowest few forms of each molecule and the lowest path's saddles were relaxed in ωB97X-D3(BJ), in def2-TZVP with def2-SVP on C and H. So were that path's intermediates, and the reactants' complex and the deepest one where the potential binds them by over 34 kJ/mol, in one whole spin. That functional also gave the harmonic vibrations (by finite differences), the dipoles, the Mayer bond orders and the Hirshfeld charges, whose free atoms are spherical, spin-restricted Hartree–Fock ones.", "energies": "Single points on those structures in def2-TZVPD, with no counterpoise correction. ωB97M-V is the main method, and each molecule has the spin that is lowest in it. Open shells are unrestricted, and so is a singlet saddle, pair's complex or molecule with a partly filled d shell, where ωB97X-D3(BJ) finds that lower. Those states were tested for stability only in that functional, from which the others start. The d⁰ molecules of Cr, Ru and Os were tested too, unless a doubt says otherwise, but are taken as open shells only where all four functionals prefer that by 8 kJ/mol or more, since exact exchange favours it. Other singlet molecules are restricted and untested. r²SCAN has no exact exchange, and usually puts barriers too low. Spin–orbit coupling is left out, but for the levels of free O, OH and halogen atoms, which are from separate first-order PBE0 runs in our DFT code.", "CCSD(T)": "On restricted Hartree–Fock orbitals with a frozen core, in def2-TZVPP, plus MP2's change on going to def2-QZVPP. It isn't extrapolated to a complete basis. Transition metals' outer s and p shells, and the d shells of Ga to Br and In to I, are correlated in these valence bases with no counterpoise correction, which overbinds their saddles and complexes (by up to 26 kJ/mol, or 39%, in a few tests in MP2).", "thermal_terms": "Ideal gases at 1 bar, of rigid rotors with unscaled harmonic vibrations, each in one conformer. The entropy of modes under about 100 cm⁻¹ is damped by Grimme's formula. All the methods share these terms.", "rates": "Transition-state theory from the free reactants over each saddle, with Eckart's tunnelling. That is in series with their meeting, as hard spheres 5 Å across, and with the products' parting, by detailed balance with such a meeting (or for a single product, with its falling apart at kT/h). They're forward rates, in the limit of high pressure, with any complex in a steady state. An error of 10 kJ/mol changes one eightfold at 300 °C. The shared entropies' error can be tenfold too, and isn't in the spread."}, "known_errors": ["Against measurements on small molecules, ωB97M-V missed three of our five marks. Its reaction enthalpies are off by 7 kJ/mol on average (8%) in 27 cases with no transition metal, which passed, and by 20 (24%) in 14 with one, which missed. Its 16 rates of abstraction are off threefold on average, which passed. Its 12 other rates are off twentyfold, and their changes between like cases by 106%, which missed. The worst are its only two of transition metals: Ti(NMe2)4 with NH3 is ten million times too slow, for no known reason, and Fe(CO)4 with H2, which changes spin, 20,000 times too fast. Its 20 activation energies are off by 7 kJ/mol (42%), which missed. In that order CCSD(T), which lacks that Ti case, is off by 6%, 16%, elevenfold, eightfold and 21%. Four more cases have no calculated rate. Nearly all the rates are of silanes and germanes, and none is of Mo, W, Ru, Rh or Ir, nor of an exchange between centres, a silylation, an addition to an oxo or a transfer of O.", "In 47 random cases with a rate, most of them small, a separate search from other random starts gave one over ten times higher in 1 (2%), by 300,000 times, and over ten times lower in 2.", "DFT refines only the potential's lowest saddle for a stage, unless that fails. "], "molecules": {"WCl2F3": {"spin": "doublet", "reacting_bonds": ["W–Cl 2.23 Å, order 1.24"], "charges_e": ["W +0.77"], "dipole_D": 0.17, "symmetry_number": 1}, "HF": {"spin": "singlet", "reacting_bonds": ["H–F 0.93 Å, order 0.97"], "dipole_D": 1.9, "symmetry_number": 1}, "WClF4": {"spin": "doublet", "reacting_bonds": ["W–F 1.82 Å, order 1.09"], "charges_e": ["W +0.84"], "dipole_D": 0.03, "symmetry_number": 2}, "HCl": {"spin": "singlet", "reacting_bonds": ["H–Cl 1.28 Å, order 0.99"], "dipole_D": 1.26, "symmetry_number": 1}}, "reaction_enthalpy_at_298_K_kJ_mol": {"ωB97M-V": -11.6, "PW6B95-D3(BJ)": -5.1, "PBE0-D3(BJ)": -1.9, "r²SCAN-D4": -9.1, "CCSD(T)": -3.9, "range": "9.7 kJ/mol, of values near zero", "signs": "too near zero to tell"}, "of_which_zero_point_kJ_mol": -4.5, "reaction_entropy_at_298_K_J_mol_K": -1.3, "ωB97M-V_reaction_free_energy_at_1_bar_kJ_mol": {"100 °C": -11.2, "200 °C": -11.1, "300 °C": -11.0, "400 °C": -10.9}, "paths": [{"whole_spin": "doublet", "tries": 240, "path": "The lowest found. A lower one may exist.", "stages": [{"saddle_between": "the reactants' complex and the products' complex, by descents in DFT", "imaginary_mode_cm-1": "649i", "enthalpy_over_the_free_reactants_at_298_K_kJ_mol": {"ωB97M-V": -23.7, "PW6B95-D3(BJ)": -16.7, "PBE0-D3(BJ)": -20.2, "r²SCAN-D4": -35.6, "CCSD(T)": -15.5, "range": "20.1 kJ/mol, 90% of their mean size", "signs": "agree"}, "of_which_zero_point_kJ_mol": -3.2, "entropy_at_298_K_J_mol_K": -153.2, "parting": ["W–Cl 2.54 Å, order 0.53", "H–F 1.26 Å, order 0.33"], "forming": ["W–F 2.05 Å, order 0.57", "H–Cl 1.49 Å, order 0.59"], "charge_on_the_first_reactants_atoms_e": 0.03, "spin_on_them": 0.97, "structure_Å": "W 0.00 0.00 0.00; Cl -2.12 0.08 1.40; Cl 1.50 -0.36 -1.63; F 1.23 0.85 1.11; F -0.66 1.58 -0.65; F 0.20 -1.61 0.84; F -1.59 -0.88 -0.96; H -2.24 -0.58 0.07"}], "lowest_complexes_found": [{"what": "the reactants' complex", "enthalpy_over_the_free_reactants_at_298_K_kJ_mol": {"ωB97M-V": -47.9, "PW6B95-D3(BJ)": -42.2, "PBE0-D3(BJ)": -40.6, "r²SCAN-D4": -49.9, "range": "9.3 kJ/mol, 21% of their mean size", "signs": "agree"}, "entropy_at_298_K_J_mol_K": -135.0, "parting": ["W–Cl 2.34 Å, order 0.97", "H–F 0.95 Å, order 0.89"], "forming": ["W–F 2.34 Å, order 0.23", "H–Cl 2.39 Å, order 0.07"], "charge_on_the_first_reactants_atoms_e": -0.16, "spin_on_them": 0.99}]}], "rates": {"°C": [100, 200, 300, 400], "log10_rate_constant_cm3_per_molecule_and_s": {"ωB97M-V": [-11.1, -11.6, -11.9, -12.1], "PW6B95-D3(BJ)": [-12.1, -12.4, -12.6, -12.7], "PBE0-D3(BJ)": [-11.6, -12.0, -12.3, -12.4], "r²SCAN-D4": [-9.7, -10.4, -10.9, -11.2], "CCSD(T)": [-12.2, -12.5, -12.7, -12.8], "range": [2.5, 2.1, 1.8, 1.6]}, "ωB97M-V_log10_chance_per_collision": [-1.8, -2.4, -2.7, -3.0], "ωB97M-V_limited_at_300_°C_by": "a saddle", "ωB97M-V_tunnelling_factor_at_the_highest_saddle": [1.0, 1.0, 1.0, 1.0]}, "doubts": ["An open 5d shell has strong spin–orbit coupling, which is left out, and can move these energies by tens of kJ/mol.", "Some of these results are doubtful; see the notes after them."], "notes_on_the_results": {"doubts": ["Its highest saddle lies below the free reactants in electronic energy, where transition-state theory overstates the rate. No barrier was sought on the way into the complex before it."]}, "run_times": ["search over shapes, conformers and spins, with the learned potential OrbMol-v2, 4 runs (2 to 6 atoms): 10 to 23 s each on 4 vCPUs (AMD EPYC).", "ωB97X-D3(BJ) relaxations and vibrations, and single points in four functionals, in PySCF, 2 runs (6 atoms): 1,023 to 1,389 s each on 16 vCPUs (AMD EPYC, Intel Xeon).", "ωB97X-D3(BJ) relaxations and vibrations, and single points in four functionals, in PySCF, 2 runs (2 atoms): 8 to 10 s each on 4 vCPUs (AMD EPYC).", "search for a reaction's path, with the learned potential OrbMol-v2, 2 runs (8 atoms): 199 to 399 s each on 16 vCPUs (AMD EPYC).", "ωB97X-D3(BJ) saddle search and vibrations, and single points in four functionals, in PySCF (8 atoms): 2,059 s on 8 vCPUs (AMD EPYC).", "ωB97X-D3(BJ) relaxation of a complex, its vibrations, and single points in four functionals, in PySCF (8 atoms): 928 s on 8 vCPUs (AMD EPYC).", "CCSD(T) in a triple-zeta basis, and MP2 in that and a quadruple-zeta one, in PySCF (8 atoms): 4,197 s on 32 vCPUs (AMD EPYC).", "CCSD(T) in a triple-zeta basis, and MP2 in that and a quadruple-zeta one, in PySCF, 2 runs (6 atoms): 2,349 to 2,914 s each on 16 vCPUs (Intel Xeon).", "CCSD(T) in a triple-zeta basis, and MP2 in that and a quadruple-zeta one, in PySCF, 2 runs (2 atoms): 4 s each on 4 vCPUs (AMD EPYC)."]}